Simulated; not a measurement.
{"property": "ideal compressive strength", "host": "LiTaO3", "host_structure": "LiNbO3-type", "load": "compression along [2 -1 -1 0]", "series": ["Ideal strengths of LiNbO3-type LiTaO3", "The ideal strength of LiNbO3-type crystals in compression along [2 -1 -1 0]"], "definition": "The crystal is shortened along [2 -1 -1 0], which is z, with its atoms and the other five stresses relaxed. The stress and strain along z count as positive in compression. The x axis is along [0 1 -1 0]. The ideal strength is the first peak of the true stress against the engineering strain, along a path that keeps the cell's periodicity and the symmetry that the load leaves. It is an upper bound for a crystal with no defects, and real ones usually fail far below it.", "method": "r²SCAN, PBEsol and RPBE each relaxed the crystal and followed its own path, in VASP 6.6.1 (a patched build), in a cell of 10 atoms with 200 k-points and Gaussian smearing of 0.07 eV. All values are from plane waves to 600 eV and the PAW datasets Li_sv_GW, Ta_sv_GW and O_GW_new. Stresses were corrected for the basis's Pulay stress. An optimiser of ours relaxed whatever the load's symmetry leaves free, until what was left should change the stress by about 1% or 0.02 GPa, though a point, even the peak, can be some 6% high where the crystal is about to give way. The highest point was then nudged, within that symmetry, and relaxed again more tightly. A fall of under 2% or 0.03 GPa isn't counted as a peak. The peak is the highest calculated point, so its strain can be off by half a step, and its stress can be about 2% low. HSE06 is a single point at r²SCAN's peak, on 27 k-points. Its stress is the slope of its energy along that path, with r²SCAN's change to the finer mesh added, so it only estimates its own peak. The runs had no spin. r²SCAN's path was tested near its highest stress, and further back if it was unstable there. The test took the phonons by finite displacements (Phonopy), at the 2 wavevectors of a supercell of 20 atoms with 48 k-points, and long waves in every direction from the elastic constants under that stress. It misses instabilities at other wavevectors, and any that has healed by that strain. Wavevectors are in the conventional cell's reciprocal vectors. Gaps are those on the k-mesh. There is no spin–orbit coupling, zero-point motion or temperature.", "known_errors": "Values of this sort haven't been checked against measurements. In a sample of cases, a finer k-mesh with less smearing moved most peaks by under 1%, but several metals' by up to 7%. Where a curve pauses, the mesh can also decide whether that pause counts as the first peak, and so change the value severalfold. Single points in a second code, our DFT code, on the same structures gave most peak stresses within 2%, and all over 1 GPa within 6%. Where PBEsol's peak was estimated in the same way as HSE06's, as a test, it missed that functional's own by 1% at the median, but by over 10% in a few cases.", "peak_stress_GPa": {"r2SCAN": 26.3, "PBEsol": 24.1, "RPBE": 19.3, "HSE06": 26.5}, "agreement": "The methods span 7.2 GPa, or 30% of their mean size.", "strain_at_the_peak_percent": {"r2SCAN": 15.4, "PBEsol": 16.0, "RPBE": 12.0}, "how_the_path_ends": {"r2SCAN, PBEsol and RPBE": "The stress passes through a smooth peak."}, "earlier_instability": "In r²SCAN no tested phonon or long wave is clearly unstable at a strain of 14.0%, where the stress is 99% of its highest.", "peak_stress_over_modulus_under_this_load_r2SCAN": 0.122, "unstrained_crystal": {"space_group": "R3c (161)", "conventional_cell_to_which_the_indices_refer": {"r2SCAN": {"a_ang": 5.136, "c_ang": 13.798, "gamma": 120.0}, "PBEsol": {"a_ang": 5.143, "c_ang": 13.776, "gamma": 120.0}, "RPBE": {"a_ang": 5.247, "c_ang": 14.043, "gamma": 120.0}}, "modulus_under_this_load_from_the_elastic_constants_r2SCAN_GPa": 216, "the_same_from_a_parabola_through_the_path's_first_three_points_r2SCAN_GPa": 219, "structure_r2SCAN": {"cell_ang": [[1.483, 4.599, 2.568], [1.483, 4.599, -2.568], [-2.965, 4.599, 0.0]], "atoms_ang": ["Li 0.000 3.855 0.000", "Li 0.000 10.754 0.000", "Ta 0.000 -0.057 0.000", "Ta 0.000 6.842 0.000", "O -1.436 5.500 -0.642", "O 0.162 5.500 1.565", "O 1.274 5.500 -0.922", "O -0.208 7.799 -1.646", "O 1.529 7.799 0.642", "O -1.321 7.799 1.003"]}}, "path_r2SCAN": {"columns": ["strain_percent", "stress_GPa", "energy_meV_per_atom", "volume_change_percent", "strain_along_x_percent", "strain_along_y_percent", "the_Ta–O_bond_that_stretches_most_ang", "gap_eV"], "rows": ["0.0 | 0.01 | 0.0 | 0.0 | 0.0 | 0.0 | 2.068 | 4.34", "0.8 | 1.77 | 0.5 | -0.5 | 0.1 | 0.2 | 2.075 | 4.32", "2.0 | 4.4 | 3.1 | -1.1 | 0.3 | 0.5 | 2.09 | 4.3", "4.0 | 8.77 | 12.0 | -2.2 | 0.8 | 1.1 | 2.115 | 4.25", "6.0 | 13.0 | 26.8 | -3.2 | 1.3 | 1.7 | 2.143 | 4.19", "8.0 | 17.1 | 47.4 | -4.2 | 1.9 | 2.2 | 2.175 | 4.1", "10.0 | 20.9 | 73.4 | -5.1 | 2.7 | 2.8 | 2.207 | 4.0", "12.0 | 23.8 | 104.5 | -5.8 | 3.6 | 3.3 | 2.248 | 3.91", "14.0 | 25.9 | 139.7 | -6.4 | 4.7 | 3.9 | 2.296 | 3.79", "15.4 | 26.3 | 166.2 | -6.5 | 5.9 | 4.4 | 2.355 | 3.74", "16.0 | 26.3 | 177.5 | -6.6 | 6.4 | 4.5 | 2.378 | 3.72", "17.0 | 25.8 | 196.5 | -6.7 | 7.3 | 4.8 | 2.415 | 3.7", "18.0 | 23.4 | 214.6 | -6.3 | 8.6 | 5.3 | 2.489 | 3.69"]}, "tests_of_stability_r2SCAN": {"columns": ["strain_percent", "lowest_phonon", "stiffness_of_the_softest_long_wave_GPa"], "rows": ["14.0 | 2.87 THz at q = (0, 0.5, -0.5) | 16.3"]}, "path_PBEsol_strain_percent_and_stress_GPa": "0.0 -0.02; 0.8 1.6; 2.0 4.03; 4.0 8.09; 6.0 11.9; 8.0 15.6; 10.0 19.0; 12.0 21.7; 14.0 23.7; 16.0 24.1; 17.0 23.6; 18.0 21.6", "path_RPBE_strain_percent_and_stress_GPa": "0.0 0.04; 0.8 1.42; 2.0 3.64; 4.0 7.39; 6.0 11.0; 8.0 14.4; 10.0 17.6; 12.0 19.3; 13.0 19.1; 14.0 14.3", "at_the_highest_stress_r2SCAN": {"space_group": "Cc (9)", "stresses_xx_yy_zz_yz_xz_xy_GPa_tension_positive": [-0.01, 0.06, -26.3, 0.0, 0.0, 0.0], "bonds_in_the_cell_with_their_lengths_unstrained_and_here_ang": ["2 Ta–O: 2.07 to 2.35", "2 Li–O: 2.03 to 2.08", "2 Ta–O: 1.92 to 1.96", "2 Li–O: 2.28 to 2.31", "2 Ta–O: 1.92 to 1.91", "2 Ta–O: 2.07 to 2.02", "2 Ta–O: 2.07 to 1.99", "2 more sets", "2 Li–O: 2.28 to 2.14", "2 Li–O: 2.03 to 1.87", "2 Li–O: 2.28 to 2.05"], "structure": {"cell_ang": [[1.647, 4.825, 2.172], [1.647, 4.825, -2.172], [-3.063, 4.751, 0.0]], "atoms_ang": ["Li -0.057 4.173 0.066", "Li 0.058 11.374 -0.066", "Ta 0.153 -0.058 -0.110", "Ta 0.268 7.142 0.110", "O -1.430 5.671 -0.595", "O 0.181 5.675 1.447", "O 1.492 5.721 -0.655", "O -0.040 8.097 -1.517", "O 1.748 8.121 0.595", "O -1.350 8.050 0.725"]}}, "gaps_there_on_HSE06's_mesh_eV": {"HSE06": 4.84, "r2SCAN": 3.79}, "run_times": ["r²SCAN relaxation of the crystal, in VASP (10 atoms): 512 s on 32 vCPUs (AMD EPYC).", "r²SCAN relaxations along the path, in VASP, 2 runs (10 atoms): 1,281 to 1,311 s each on 32 vCPUs (AMD EPYC).", "HSE06 single point at the peak, in VASP (10 atoms): 536 s on 32 vCPUs (AMD EPYC).", "r²SCAN single point at the peak, in VASP (10 atoms): 29 s on 32 vCPUs (AMD EPYC).", "r²SCAN phonons and stiffness of the unstrained crystal, in VASP (20 atoms): 1,441 s on 32 vCPUs (AMD EPYC).", "r²SCAN phonons and stiffness of the strained crystal, in VASP (20 atoms): 3,071 s on 32 vCPUs (Intel Xeon).", "PBEsol relaxation of the crystal, in VASP (10 atoms): 180 s on 32 vCPUs (AMD EPYC).", "PBEsol relaxations along the path, in VASP (10 atoms): 1,382 s on 32 vCPUs (AMD EPYC).", "RPBE relaxation of the crystal, in VASP (10 atoms): 203 s on 32 vCPUs (AMD EPYC).", "RPBE relaxations along the path, in VASP, 2 runs (10 atoms): 394 to 1,409 s each on 32 vCPUs (AMD EPYC)."]}